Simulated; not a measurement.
{"film": "amorphous Ga₂O₃", "defect": "one added O", "series": "Added O atoms in amorphous Ga₂O₃, from site to site", "method": "Plane-wave PAW DFT in our DFT code, at the one k-point (¼, ¼, ¼) and at the film's own fixed lattice. r²SCAN found the structures, with the middle of a smooth cutoff at 330 eV in the searches and then at 540 eV. HSE06, DD-PBE0 and HISS are single points at those structures, at 510 eV. DD-PBE0 has 1/ε∞ = 0.307 of exact exchange, by the film's calculated ε∞, and HISS is a double range-separated hybrid. An even number of electrons was relaxed without spin, and then tested for a lower magnetic state in r²SCAN, but in the hybrids only at a peroxide's saddles with a narrow gap. \"HSE06, relaxed\" is no single point, but has each structure converged again in HSE06. At each charge DFT relaxed starting structures about the site. Where a first round of those gave a form of the wanted sort, with an even number of electrons, a learned potential proposed more. The lowest form of that sort was taken, which needn't be the lowest in the cell. Where hops were searched, it then settled, step by step, into any lower minimum that it reaches with its charge kept, either over less than 0.2 eV or, if that minimum is no hop away, by a way no higher than its lowest hop. The film wasn't annealed about it. At −2 the added O is an oxide ion like the rest, and is taken to be the one that is left over when all O are matched to the perfect film's sites by the least movement. At 0 two O are bonded, as a peroxide. The first starts lay within about 3.5 Å of the chosen O, and were followed wherever they relaxed to. The charge −1, which has one hole within 4.2 Å of the added O, was searched from their forms. A single hole counts as trapped if two atoms have at least 0.45 of its spin in r²SCAN, by Hirshfeld's moments. r²SCAN tends to spread a hole, and to distort the film too little about it. It may find none where a hybrid would, and the hybrids' single points may bind one too weakly. That, or a missed form, would make the correlation energy U too low. So a hole was also relaxed in HSE06 directly, with the metals pushed back from one O near the defect, and the spin set there. It began from r²SCAN's lowest minimum, or from the form with no hole, and r²SCAN's starts may include its result. In \"HSE06, relaxed\", levels and comparisons between sites take the lower of the two forms, unless that hole went over 4.2 Å away. Where it's over 0.1 eV the lower, those comparisons leave out the other methods' values that involve this charge, as a film's means always do. They leave out those values in every method where HSE06's hole didn't stay at the defect, and r²SCAN's lies over 0.2 eV above one that spread or went elsewhere. A hop moves the defect by over 1.5 Å, or changes which anions are bonded to each other. It keeps its charge all the way, and in r²SCAN has a barrier back of at least 0.15 eV. Ways on which the charge leaves for a band weren't aimed at, and don't count. An oxide ion often moves by pushing on the next, so any O within 3 Å of it may make that move. But where the spare's own place moves no more than 1.5 Å, it's called a rearrangement, and isn't ranked among the ion's hops. A peroxide's paths were searched without spin, so a lower one on which its two holes part would be missed. A hop's barrier is r²SCAN's highest saddle over the start, with no zero-point energy or correction for images. Where it has several, those within 0.1 eV of that one were tested too, and some lower ones, as where its prefactor is large. So was every saddle at which a peroxide's bond is over 1.6 Å long, or shared with a third O, as the hybrids raise those. Its rate adds the waiting time over any of them that lengthens the wait by a quarter or more in some method. An untested one may still be the slowest. A rate is along that one way, and counts no time in any minimum but the start. A hop's end may fall further. A single hop may be undone, so these aren't the activation energies of diffusion. Climbing-image nudged elastic bands (NEBs) ran towards the likeliest neighbouring minima. A saddle was sought at each hump, and any that converged was relaxed down both sides, until saddles, or NEBs with no hump, joined the two ends, or a few rounds had run. The lowest hops found are given, with each sort of end in turn. Rates are from harmonic transition-state theory with quantum modes and no thermal expansion, times Skodje and Truhlar's tunnelling factor for a parabolic barrier. A prefactor is one saddle's rate divided by exp(−barrier/kT), so it includes the zero-point energy, which the barrier leaves out. Every method's rate has r²SCAN's prefactor, in which any other mode within 15 cm⁻¹ of zero counts as 15. The modes are the whole cell's, at the lower cutoff. Structures and charges are r²SCAN's. A way that was still unjoined after a few rounds of NEBs was dropped, unless those put it under every joined hop, in which case more were run. In, Ga and Zn count as bonded to O, F or N within 2.65, 2.35 and 2.5 Å, and to Cl within 0.35 more. Two anions are bonded within 2.1 Å, or 2.3 with Cl. A metal's count of O leaves out an added O₂. Its bond to O is broken or made if it passes that length by 0.15 Å on both sides.", "film's_making": "The film is modelled by 8 cubic, periodic and stoichiometric cells of 180 atoms, with no surface and no hydrogen of their own. A learned potential cooled each from a melt, at 10 K/ps from 1,900 to 700 K, at no pressure. r²SCAN relaxed the cells to zero pressure, though a cube keeps a shear stress of about 1 GPa, and aged them: it put a vacancy (neutral, and +2) or a proton at each O, or a hydride beside each metal atom, relaxed, undid that and relaxed again, and kept any form that was over 0.04 eV lower with no O–O or metal–metal bond. A wider search can still find lower ones. A sputtered or ALD film isn't made so, and its structure may differ.", "known_errors": "At 14 sites of seven such defects in two compositions, r²SCAN's search was repeated with about twice the starts and paths. Two, of F and Cl in an O's place, found lower starts and hadn't ended. Of the others' 14 lowest barriers, eight stayed within 0.05 eV, and six fell, by 3 to 23%, so a lower hop is often missed. Converged again in cells four times as large, in r²SCAN at the lower cutoff, 13 barriers moved by 0.06 eV (root mean square; 4% of their mean), and one of them by about 20%. Another, which moves 26 atoms, didn't converge there. At the same structures, 94 r²SCAN barriers, none of them O₂'s, differed in VASP by 0.05 eV (root mean square; 4% of their mean), and the oxide ion's by 9%. Against the RPA at the same structures, 131 barriers of F, Cl, N₂ and the oxide ion differed by 8% in r²SCAN, 4% in HSE06, 5% in DD-PBE0 and 14% in HISS (root mean squares, over their mean of 1.3 eV). But 31 of a peroxide were on average 5% under the RPA's in r²SCAN, and 28% over it in HSE06, 33% in DD-PBE0 and 55% in HISS. These defects' prefactors weren't tested, and nor was the harmonic approximation.", "lab_check": "We know of no measured barrier or rate that is surely this defect's, so these values are unchecked.", "cell": {"atoms": "Ga72 O108", "side_Å": 12.95, "film's_density_g/cm³": 5.26}, "site": "cell 1, site 80, an O that was chosen at random, apart from its cell's others", "charges": [{"charge": "−2", "start": {"it_is": "an oxide ion", "its_anions": [{"atom": "O", "its_metals_(and_how_many_O_each_has)": "Ga at 1.97 Å (5 O), Ga at 1.98 Å (5 O), Ga at 2.01 Å (5 O), Ga at 2.08 Å (5 O)", "Bader_charge_e": -1.34}]}, "other_charges'_lowest_forms,_with_electrons_at_the_conduction_edge": {"0": {"away_Å": 3.6, "over_this_start,_with_that_move_but_no_barrier_eV": {"r²SCAN": 3.15, "HSE06": 3.63, "DD-PBE0": 4.72, "HISS": 4.44, "HSE06, relaxed": 3.67}}, "−1": {"away_Å": 0.0, "over_this_start,_with_that_move_but_no_barrier_eV": {"r²SCAN": 1.81, "HSE06": 2.19, "DD-PBE0": 2.73, "HISS": 2.64, "HSE06, relaxed": 2.22}}}, "search": "22 relaxations at neighbouring places, 23 NEBs and 23 saddles, some of which may be the same", "hops": [{"hop": "the spare oxide ion moves on", "the_spare's_place_moves,_whichever_O_takes_it,_by_Å": 3.78, "saddles_on_the_way": 3, "film's_change": {"furthest_move": "O by 2.88 Å", "move_over_0.5_Å": "8 O", "bonds_broken": "8 Ga–O", "bonds_made": "6 Ga–O"}, "saddle": {"its_unstable_mode_moves_most": "O", "moving_O's_metals": "Ga at 1.85 Å (5 O), Ga at 1.92 Å (5 O), Ga at 1.93 Å (5 O)", "atoms_within_3.5_Å_of_the_moving_O_xyz": "O 0.00 0.00 0.00; Ga -0.70 1.72 0.07; Ga 1.69 0.15 0.89; Ga 0.11 -1.92 -0.17; O 1.10 1.98 0.73; Ga -1.05 -0.29 2.21; O 1.94 -1.60 -0.04; O -2.23 0.68 -0.95; O -1.25 -1.87 1.14; O 0.88 -0.48 2.50; O -0.60 -1.99 -1.87; O -1.35 1.60 1.88; Ga -3.03 -0.66 0.03; O 0.74 0.72 -3.18; Ga 0.27 -1.06 -3.20", "imaginary_wavenumber_cm⁻¹": 117}, "end": {"it_is": "an oxide ion", "its_anions": [{"atom": "O", "its_metals_(and_how_many_O_each_has)": "Ga at 1.87 Å (5 O), Ga at 1.91 Å (5 O), Ga at 1.98 Å (5 O)", "Bader_charge_e": -1.32}]}, "end_over_the_start_eV": {"r²SCAN": 1.02, "HSE06": 1.04, "DD-PBE0": 1.07, "HISS": 1.06, "HSE06, relaxed": 1.01}, "barrier_eV": {"r²SCAN": 1.39, "HSE06": 1.39, "DD-PBE0": 1.39, "HISS": 1.39, "HSE06, relaxed": 1.38}, "barrier's_range_across_methods": {"eV": 0.01, "percent_of_their_mean": 1}, "zero-point_change_eV": -0.01, "rates": {"100 °C": {"prefactor_THz": 36.0, "log10_of_the_rate_per_second": {"r²SCAN": -5.2, "HSE06": -5.2, "DD-PBE0": -5.3, "HISS": -5.2, "HSE06, relaxed": -5.1}, "range_in_decades": 0.1}, "250 °C": {"prefactor_THz": 38.0, "log10_of_the_rate_per_second": {"r²SCAN": 0.2, "HSE06": 0.2, "DD-PBE0": 0.1, "HISS": 0.2, "HSE06, relaxed": 0.2}, "range_in_decades": 0.1}, "400 °C": {"prefactor_THz": 39.0, "log10_of_the_rate_per_second": {"r²SCAN": 3.2, "HSE06": 3.2, "DD-PBE0": 3.2, "HISS": 3.2, "HSE06, relaxed": 3.2}, "range_in_decades": 0.1}}}, {"hop": "the spare oxide ion moves on", "the_spare's_place_moves,_whichever_O_takes_it,_by_Å": 3.36, "saddles_on_the_way": 3, "film's_change": {"furthest_move": "O by 2.17 Å", "move_over_0.5_Å": "8 O and 2 Ga", "bonds_broken": "6 Ga–O", "bonds_made": "4 Ga–O"}, "saddle": {"its_unstable_mode_moves_most": "O", "moving_O's_metals": "Ga at 1.86 Å (5 O), Ga at 1.88 Å (5 O), Ga at 1.88 Å (5 O)", "atoms_within_3.5_Å_of_the_moving_O_xyz": "O 0.00 0.00 0.00; Ga -0.84 -0.28 -1.63; Ga 0.15 -0.30 1.85; Ga 0.93 1.59 -0.37; O 0.83 1.54 1.59; O 0.54 0.84 -2.23; O -2.38 0.52 -0.80; O -1.59 -1.15 1.77; O -1.07 -2.11 -1.27; O 1.34 -1.80 1.60; Ga -2.47 1.40 0.79; Ga -1.73 -2.43 0.42; O 2.70 1.87 -0.84; O 0.03 3.25 -0.99", "imaginary_wavenumber_cm⁻¹": 87}, "end": {"it_is": "an oxide ion", "its_anions": [{"atom": "O", "its_metals_(and_how_many_O_each_has)": "Ga at 1.85 Å (5 O), Ga at 1.91 Å (5 O), Ga at 1.91 Å (5 O)", "Bader_charge_e": -1.32}]}, "end_over_the_start_eV": {"r²SCAN": 0.79, "HSE06": 0.87, "DD-PBE0": 0.9, "HISS": 0.87, "HSE06, relaxed": 0.87}, "barrier_eV": {"r²SCAN": 1.44, "HSE06": 1.5, "DD-PBE0": 1.51, "HSE06, relaxed": 1.5}, "barrier's_range_across_methods": {"eV": 0.07, "percent_of_their_mean": 5}, "zero-point_change_eV": -0.01, "other_saddles_that_slow_it": [{"over_r²SCAN's_highest_eV": {"r²SCAN": -0.11, "HSE06": -0.05, "DD-PBE0": 0.03, "HISS": 0.19}, "imaginary_wavenumber_cm⁻¹": 130, "zero-point_change_eV": -0.08, "prefactor_THz": {"100 °C": 390.0, "250 °C": 290.0, "400 °C": 250.0}}], "rates": {"100 °C": {"prefactor_THz": 38.0, "log10_of_the_rate_per_second": {"r²SCAN": -5.9, "HSE06": -6.6, "DD-PBE0": -7.0, "HISS": -8.1, "HSE06, relaxed": -6.7}, "range_in_decades": 2.2}, "250 °C": {"prefactor_THz": 40.0, "log10_of_the_rate_per_second": {"r²SCAN": -0.3, "HSE06": -0.8, "DD-PBE0": -1.1, "HISS": -1.7, "HSE06, relaxed": -0.9}, "range_in_decades": 1.5}, "400 °C": {"prefactor_THz": 42.0, "log10_of_the_rate_per_second": {"r²SCAN": 2.8, "HSE06": 2.4, "DD-PBE0": 2.2, "HISS": 1.8, "HSE06, relaxed": 2.4}, "range_in_decades": 1.1}}, "notes": ["Its rates count the other saddle given too, while the barrier and the prefactor beside them are those of r²SCAN's highest alone. A height over it is from single points at both saddles, as the search left them, with spin tested only at a narrow gap. Relaxed HSE06 takes HSE06's."]}], "barriers_of_the_other_hops_that_were_found,_in_r²SCAN_at_the_lower_cutoff_eV": [1.55, 1.62, 1.63, 1.82]}, {"charge": "0", "start": {"it_is": "a peroxide ion", "bonds": ["O–O at 1.457 Å"], "its_anions": [{"atom": "O", "its_metals_(and_how_many_O_each_has)": "Ga at 1.93 Å (4 O), Ga at 2.05 Å (5 O)", "Bader_charge_e": -0.73}, {"atom": "O", "its_metals_(and_how_many_O_each_has)": "Ga at 1.85 Å (4 O), Ga at 2.02 Å (5 O)", "Bader_charge_e": -0.71}]}, "other_charges'_lowest_forms,_with_electrons_at_the_conduction_edge": {"−1": {"away_Å": 3.5, "over_this_start,_with_that_move_but_no_barrier_eV": {"r²SCAN": -1.34, "HSE06": -1.44, "DD-PBE0": -1.98, "HISS": -1.79, "HSE06, relaxed": -1.45}}, "−2": {"away_Å": 3.6, "over_this_start,_with_that_move_but_no_barrier_eV": {"r²SCAN": -3.15, "HSE06": -3.63, "DD-PBE0": -4.72, "HISS": -4.44, "HSE06, relaxed": -3.67}}}, "search": "36 relaxations at neighbouring places, 17 NEBs and 17 saddles, some of which may be the same", "hops": [{"hop": "the O–O bond passes to another pair of O", "saddles_on_the_way": 1, "film's_change": {"furthest_move": "O by 0.97 Å", "move_over_0.5_Å": "2 O and 2 Ga", "bonds_broken": "2 Ga–O", "bonds_made": "2 Ga–O"}, "saddle": {"its_unstable_mode_moves_most": "O", "bonds": ["O–O at 1.883 Å", "O–O at 1.870 Å"], "its_anions": [{"atom": "O", "its_metals_(and_how_many_O_each_has)": "Ga at 1.86 Å (5 O), Ga at 1.93 Å (5 O)", "Bader_charge_e": -1.01}, {"atom": "O", "its_metals_(and_how_many_O_each_has)": "Ga at 1.96 Å (4 O), Ga at 1.98 Å (5 O), Ga at 2.24 Å (5 O)", "Bader_charge_e": -0.75}, {"atom": "O", "its_metals_(and_how_many_O_each_has)": "Ga at 1.81 Å (4 O), Ga at 2.01 Å (5 O), Ga at 2.17 Å (5 O)", "Bader_charge_e": -1.02}], "moving_O's_metals": "Ga at 1.96 Å (4 O), Ga at 1.98 Å (5 O), Ga at 2.24 Å (5 O)", "atoms_within_3.5_Å_of_the_moving_O_xyz": "O 0.00 0.00 0.00; O 1.78 -0.58 -0.04; O -1.54 1.02 -0.37; Ga -1.07 -1.45 0.77; Ga 1.03 0.74 1.52; Ga -0.50 1.07 -1.91; O -0.01 -2.80 0.11; O 1.28 1.24 -2.21; O -1.39 -0.69 2.41; O -0.37 1.75 2.29; Ga 1.80 -2.39 0.06; Ga 2.68 0.93 -1.01; O 2.39 1.76 0.72; O 1.58 -0.66 2.60; O -0.63 -0.38 -3.07; O -2.74 -1.64 0.06; Ga -2.23 1.25 2.36; Ga -3.41 0.58 -0.53", "imaginary_wavenumber_cm⁻¹": 247}, "end": {"it_is": "a peroxide ion", "bonds": ["O–O at 1.492 Å"], "its_anions": [{"atom": "O", "its_metals_(and_how_many_O_each_has)": "Ga at 1.90 Å (4 O), Ga at 2.06 Å (5 O)", "Bader_charge_e": -0.71}, {"atom": "O", "its_metals_(and_how_many_O_each_has)": "Ga at 1.95 Å (4 O), Ga at 2.07 Å (5 O)", "Bader_charge_e": -0.73}]}, "end_over_the_start_eV": {"r²SCAN": 0.54, "HSE06": 0.6, "DD-PBE0": 0.65, "HISS": 0.72, "HSE06, relaxed": 0.57}, "barrier_eV": {"r²SCAN": 0.97, "HSE06": 1.43, "DD-PBE0": 1.62, "HISS": 1.91, "HSE06, relaxed": 1.42}, "barrier's_range_across_methods": {"eV": 0.94, "percent_of_their_mean": 64}, "zero-point_change_eV": -0.07, "rates": {"100 °C": {"prefactor_THz": 140.0, "log10_of_the_rate_per_second": {"r²SCAN": 1.0, "HSE06": -5.2, "DD-PBE0": -7.7, "HISS": -11.7, "HSE06, relaxed": -5.0}, "range_in_decades": 12.7}, "250 °C": {"prefactor_THz": 110.0, "log10_of_the_rate_per_second": {"r²SCAN": 4.7, "HSE06": 0.2, "DD-PBE0": -1.6, "HISS": -4.4, "HSE06, relaxed": 0.4}, "range_in_decades": 9.1}, "400 °C": {"prefactor_THz": 97.0, "log10_of_the_rate_per_second": {"r²SCAN": 6.7, "HSE06": 3.3, "DD-PBE0": 1.8, "HISS": -0.3, "HSE06, relaxed": 3.4}, "range_in_decades": 7.1}}}], "barriers_of_the_other_hops_that_were_found,_in_r²SCAN_at_the_lower_cutoff_eV": [1.04, 1.3, 1.68, 2.25, 2.54, 2.79], "notes": ["r²SCAN's search also met a minimum 0.20 eV under the start, with the defect 2.6 Å away and 1 of the atoms moved by over 0.5 Å.", "In r²SCAN, HSE06, DD-PBE0, HISS and relaxed HSE06, another charge's lowest form lies under the top of every hop that was found, so it may sooner change its charge in a film that has free electrons. Doing so in place may take more."]}], "note_on_the_runs": "A run of rough relaxations has up to four, with the time of all and the steps of the longest.", "run_times": ["rough r²SCAN relaxations of a search, in our DFT code, 15 runs (181 atoms): 495 to 2,067 s each on 4 vCPUs (AMD EPYC, AMD EPYC 9755, Intel Xeon).", "rough r²SCAN bands, with their saddles and descents, in our DFT code, 40 runs (181 atoms): 152 to 6,143 s each on 4 vCPUs (AMD EPYC, AMD EPYC 9755, Intel Xeon).", "r²SCAN saddle search and single point, in our DFT code, 3 runs (181 atoms): 280 to 446 s each on 8 vCPUs (AMD EPYC 9755, Intel Xeon).", "single points in HSE06, DD-PBE0, HISS, with the search for lower states, in our DFT code, 6 runs (181 atoms): 36 to 58 s each on one H100.", "HSE06 saddle search and single point, in our DFT code, 3 runs (181 atoms): 23 to 33 s each on one H100.", "r²SCAN relaxation and single point, in our DFT code, 3 runs (181 atoms): 221 to 239 s each on 8 vCPUs (AMD EPYC, AMD EPYC 9755).", "HSE06 relaxation and single point, in our DFT code, 3 runs (181 atoms): 21 to 22 s each on one H100.", "the whole cell's rough r²SCAN force constants, by finite differences, in our DFT code, 6 runs (181 atoms): 177 to 236 s each on one H100.", "single points in r²SCAN, HSE06, DD-PBE0, HISS, with the search for lower states, in our DFT code, 2 runs (181 atoms): 43 to 65 s each on one H100."]}